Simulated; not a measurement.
{"formula": "Ra2ZnSb2", "space_group": "Ibam", "property": "effective masses", "method": {"name": "r²SCAN+rVV10 without spin–orbit coupling or phonons, as the bare bands' conductivity masses, averaged over each edge's carriers at 300 K", "program": "The DFT code and BoltzTraP2 26.3.1", "known_error": "In our tests against HSE06 with spin–orbit coupling, r²SCAN's mean masses were 8% off for the electrons of 12 semiconductors and 13% off for the holes of nine, which were mostly too light."}, "notes": ["A carrier's mass is the harmonic mean over directions.", "The distance to the next band is the least at one k-point, among the states within 0.1 eV of the edge.", "Spin–orbit coupling on its heavy atoms can change the masses markedly.", "Coordinates of k are in the reciprocal axes of the conventional cell.", "The remaining notes are on the crystal's structure and ground state.", "Nearly all the compounds of Ra from which the hull is built are copies of like elements' compounds, so a missing competing phase is likelier than usual.", "Without spin–orbit coupling, a narrow gap in r²SCAN+rVV10 of a compound of Sb, Te, Hg or Tl can be too wide as well as too narrow.", "With spin–orbit coupling a gap in r²SCAN+rVV10 is usually too narrow, so it needn't be nearer the real one than the gap without."], "structure": {"cell": {"a": 7.376, "b": 14.512, "c": 7.09}, "sites": [["Ra", "8j", 0.2006, 0.3623, 0], ["Zn", "4a", 0, 0, 0.25], ["Sb", "8j", 0.1995, 0.1077, 0]], "relaxed_in": "r²SCAN+rVV10", "starting_structure": "a guess, made by putting other elements into another crystal's structure, with its cell estimated from like compounds, by learned potentials and a fit to DFT's volumes"}, "values": {"electron_mass_mₑ": 0.56, "electron_masses_by_direction_mₑ": {"along c": 0.32, "along a": 0.74, "along b": 1.1}, "electron_density_of_states_mass_mₑ": 1.1, "effective_density_of_conduction_states_at_300_K_per_cm3": 2.7e+19, "conduction_bottom_at": "near k = (0, 0.97, 0.28)", "distance_to_the_next_conduction_band_eV": 0.16, "hole_mass_mₑ": 0.59, "hole_masses_by_direction_mₑ": {"along c": 0.39, "along a": 0.49, "along b": 2.1}, "hole_density_of_states_mass_mₑ": 2.5, "effective_density_of_valence_states_at_300_K_per_cm3": 1e+20, "valence_top_at": "near k = (0, 0, 0.13)", "distance_to_the_next_valence_band_eV": 0.0}, "ground_state": {"method": "r²SCAN+rVV10", "program": "dft", "energy_above_hull_meV_per_atom": 0, "magnetic_order": "none"}, "run_times": {"this_property": ["r²SCAN+rVV10 single point with band energies, 6 runs (10 atoms, 72 k-points): from 15 s (bands at 30 k-points) to 55 s (bands at 181 k-points) on 16 vCPUs, summing to 3.2 min.", "r²SCAN+rVV10 single point with band energies (10 atoms, 72 k-points, bands at 2 k-points): 81 s on 4 vCPUs (Intel Xeon).", "BoltzTraP2, band interpolation and Boltzmann transport (10 atoms, 5 bands, 669 irreducible k-points): 13 s on 4 vCPUs (AMD EPYC).", "Together these used 58 vCPU-minutes."]}}